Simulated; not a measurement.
{"property": "how strain changes a point defect's energies", "host": "germanium", "formula": "Ge", "defect": "As on a site of Ge paired with an interstitial O", "symbol": "As_Ge–O_i", "method": "Plane-wave PAW DFT, in a supercell of 256 sites with one k-point away from Γ, Gaussian smearing of 0.01 eV and no symmetry, at 0 K and without vibrations, dispersion or spin–orbit coupling. Each charge starts from its own lowest site, structure and spin, which a search of many sites, rebonded shapes and random moves had found in r²SCAN and HSE06, without strain and with an older build. HSE06 relaxed the atoms to 0.005 eV/Å without strain, and to 0.01 at each strain of the series. DD-r²SCAN and r²SCAN each moved the atoms again, without strain. Each method has its own lattice and elastic constants, and its cutoff's middle is 510 eV in HSE06, 570 eV in DD-r²SCAN and 570 eV in r²SCAN. DD-r²SCAN is a dielectric-dependent global hybrid on r²SCAN, whose 5.8% of exact exchange is the inverse of r²SCAN's optical permittivity. Each relaxed cell was searched for lower electronic states. A strained one starts from the unstrained structure and magnetic order, so another form may come lower under strain. Dipoles come from the stress less the perfect supercell's, averaged over the defect's own symmetry. Charged formation energies have Kumagai and Oba's correction, with r²SCAN's static permittivity and its slope in the strain. Their dipoles take the band edge's own slope, in place of the program's estimated offset.", "known_error": "Against measurements, and as a share of their mean size, HSE06 missed the volumes of 12 dopants in Si, Ge, GaAs and diamond by 20% on average, the pressure shifts of 16 levels in Si, Ge, GaAs and InP by 19%, and the traceless dipoles of 6 defects in Si and diamond by 26%, with every clear sign right. Most of those levels' shifts are largely the band's own. No other host was checked, and so no oxide or nitride.", "definitions": "Strain and stress are positive in tension. The conventional cell's a lies along x and its b in the plane of x and y, and tensors are listed as xx, yy, zz, yz, xz and xy. The elastic dipole is minus the formation energy's slope in the strain, with the atoms' chemical potentials fixed. The relaxation volume is that energy's slope in the pressure, where 1 Å³ is 6.24 meV/GPa. It's the crystal's change of volume at a fixed number of sites. An atom's listed neighbours are only its nearest, and may leave out bonds that are over about a tenth longer. A charged defect's values depend on where its electrons go, and have the Fermi level tied to the valence band's top unless they name the conduction band. Where a strain splits either edge, dipoles and slopes take its mean, while the series takes the highest valence state and the lowest conduction one. Germanium's gap and conduction edge are taken at L, as in the real crystal, though a method can put Γ lower. Under biaxial strain the crystal is a film on the named plane with a free face, and under uniaxial stress a bar along the named direction with free sides, both by linear elasticity. Slopes are for the printed orientation under each equivalent plane or direction. The series takes at each sign the one that lowers the energy most, as if the defect could turn.", "notes": ["In this host relaxation volumes, and the slopes that follow from them, depend on the supercell's size. In r²SCAN a larger supercell changed 9 of 13 tested states' relaxation volumes in this host by 12 to 36%."], "host_crystal": {"space_group": "Fd-3m", "a_b_c_Å": {"HSE06": [5.686, 5.686, 5.686], "DD-r²SCAN": [5.667, 5.667, 5.667], "r²SCAN": [5.676, 5.676, 5.676]}, "volume_per_atom_Å3": {"HSE06": 22.98, "DD-r²SCAN": 22.75, "r²SCAN": 22.86}, "bulk_modulus_GPa": {"HSE06": 72, "DD-r²SCAN": 74, "r²SCAN": 72}, "elastic_constants_in_HSE06_GPa": {"C11": 128, "C12": 44, "C44": 68}, "band_gap_eV": {"HSE06": 0.74, "DD-r²SCAN": 0.67, "r²SCAN": 0.43}, "gap_under_pressure_meV_per_GPa": {"HSE06": 51.2, "DD-r²SCAN": 48.4, "r²SCAN": 46.5}, "dipole_to_add_per_unit_charge_for_the_conduction_band_in_HSE06_eV": [3.7, 3.7, 3.7, 0.0, 0.0, 0.0]}, "states": [{"charge": 1, "net_spin_μB": 0, "structure_in_HSE06": {"point_group_within_0.04_Å": "m", "in_words": "One As has 4 Ge at 2.44 to 2.51 Å and 1 O at 2.88 Å, and lies 0.22 Å from a site of Ge, which in the perfect crystal has 4 neighbours at a mean 2.46 Å. One O lies between the sites, with 2 Ge at 1.75 to 1.78 Å. The host's other largest moves are Ge by 0.45 Å and Ge by 0.42 Å.", "nearest_atoms_Å": ["As -1.01 0.08 -1.02", "O 1.01 -0.08 1.02", "Ge 0.32 -1.52 0.31", "Ge 2.22 0.43 2.22", "Ge -2.42 -1.35 -2.42", "Ge -2.29 1.55 0.57", "Ge 0.57 1.55 -2.30"]}, "Bader_charges_and_volumes_in_HSE06": "As -0.48 e and 25.9 Å³; O -1.33 e and 15.8 Å³", "elastic_dipole_eV": {"HSE06": [7.1, 6.7, 7.1, 3.9, 3.6, 3.9], "DD-r²SCAN": [7.4, 6.9, 7.4, 3.9, 3.7, 3.9], "r²SCAN": [7.3, 6.9, 7.3, 3.8, 3.6, 3.8]}, "relaxation_volume_Å3": {"HSE06": 15.5, "DD-r²SCAN": 15.7, "r²SCAN": 16.0}, "relaxation_volume_with_the_Fermi_level_at_the_conduction_band_Å3": {"HSE06": 23.7, "DD-r²SCAN": 23.5, "r²SCAN": 23.5}, "slopes_of_the_formation_energy": {"meV_per_%_of_biaxial_strain": {"(0 0 1), (1 0 0)": {"HSE06": -88, "DD-r²SCAN": -92, "r²SCAN": -91}, "(0 1 0)": {"HSE06": -96, "DD-r²SCAN": -99, "r²SCAN": -99}}, "meV_per_%_of_strain_under_uniaxial_stress": {"[1 1 0], [0 1 1]": {"HSE06": -83, "DD-r²SCAN": -85, "r²SCAN": -84}, "[1 -1 0], [0 1 -1]": {"HSE06": -4, "DD-r²SCAN": -5, "r²SCAN": -6}, "[1 0 -1]": {"HSE06": -10, "DD-r²SCAN": -11, "r²SCAN": -12}, "[1 0 1]": {"HSE06": -84, "DD-r²SCAN": -86, "r²SCAN": -85}}}}], "agreement_of_the_methods": "Each of the defect's volumes and slopes has 3 methods. Of the 7 that aren't close to zero, they agree on every sign, and their range is a median 3% of the largest size.", "series_in_HSE06": {"hydrostatic_pressure": {"volume_change_%": [-1.5, 0.0, 1.5], "pressure_GPa": [1.12, 0.0, -1.04], "band_gap_eV": [0.796, 0.74, 0.686], "charge_+1": {"change_in_formation_energy_meV": [106, 0, -103], "the_same_at_the_conduction_band_meV": [162, 0, -157], "mean_distance_from_As_to_its_4_nearest_Ge_Å": [2.472, 2.484, 2.497], "mean_distance_from_O_to_its_2_nearest_Ge_Å": [1.763, 1.763, 1.763]}}, "biaxial_strain_on_(0 0 1)_unless_another_is_named": {"strain_%": [-2.0, -1.0, 0.0, 1.0, 2.0], "stress_GPa": [-3.05, -1.47, 0.0, 1.36, 2.62], "volume_change_per_unit_strain": 1.3, "band_gap_eV": [0.714, 0.735, 0.74, 0.598, 0.45], "rise_of_the_valence_top_beyond_its_mean_slope_meV": [102, 49, 0, 90, 178], "what_spin–orbit_coupling_would_add_to_that_rise_meV": [1, 1, 0, -35, -53], "charge_+1": {"plane": ["(0 0 1)", "(0 0 1)", null, "(0 1 0)", "(0 1 0)"], "change_in_formation_energy_meV": [272, 135, 0, -5, -12], "the_same_at_the_conduction_band_meV": [245, 130, 0, -147, -303], "mean_distance_from_As_to_its_4_nearest_Ge_Å": [2.462, 2.473, 2.484, 2.495, 2.505], "mean_distance_from_O_to_its_2_nearest_Ge_Å": [1.764, 1.764, 1.763, 1.764, 1.765]}}, "uniaxial_stress_along_[1 1 0]_unless_another_is_named": {"strain_%": [-1.0, 0.0, 1.0], "stress_GPa": [-1.42, 0.0, 1.35], "volume_change_per_unit_strain": 0.64, "band_gap_eV": [0.639, 0.74, 0.615], "rise_of_the_valence_top_beyond_its_mean_slope_meV": [68, 0, 43], "what_spin–orbit_coupling_would_add_to_that_rise_meV": [-26, 0, -11], "charge_+1": {"direction": ["[1 -1 0]", null, "[1 0 1]"], "change_in_formation_energy_meV": [71, 0, -40], "the_same_at_the_conduction_band_meV": [-30, 0, -165], "mean_distance_from_As_to_its_4_nearest_Ge_Å": [2.479, 2.484, 2.489], "mean_distance_from_O_to_its_2_nearest_Ge_Å": [1.764, 1.763, 1.764]}}}, "run_times": ["HSE06 relaxation and search for lower states of the perfect supercell, in the DFT code (256 atoms): 115 s on one H200.", "HSE06 relaxation and search for lower states, in the DFT code (257 atoms): 144 s on one H200.", "HSE06 relaxations and searches for lower states under strain of the perfect supercell, in the DFT code, 3 runs (256 atoms): 223 to 445 s each on one H100.", "HSE06 relaxations and searches for lower states under strain of the perfect supercell, in the DFT code, 2 runs (256 atoms): 217 to 415 s each on one H200.", "HSE06 relaxations and searches for lower states under strain, in the DFT code (257 atoms): 1,007 s on one H200.", "DD-r²SCAN relaxation and search for lower states of the perfect supercell, in the DFT code (256 atoms): 132 s on one H200.", "DD-r²SCAN relaxation and search for lower states, in the DFT code (257 atoms): 152 s on one H200.", "r²SCAN relaxation and search for lower states of the perfect supercell, in the DFT code (256 atoms): 295 s on 32 vCPUs (AMD EPYC).", "r²SCAN relaxation and search for lower states, in the DFT code (257 atoms): 678 s on 32 vCPUs (AMD EPYC)."]}